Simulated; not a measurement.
{"property": "how strain changes a point defect's energies", "host": "wurtzite AlN", "formula": "AlN", "defect": "B on a site of Al paired with Si on a site of Al", "symbol": "B_Al–Si_Al", "method": "Plane-wave PAW DFT, in a supercell of 300 sites with one k-point at Γ, Gaussian smearing of 0.01 eV and no symmetry, at 0 K and without vibrations, dispersion or spin–orbit coupling. Each charge starts from its own lowest site, structure and spin, which a search of many sites, rebonded shapes and random moves had found in r²SCAN and HSE06, without strain and with an older build. HSE06 relaxed the atoms to 0.005 eV/Å without strain, and to 0.01 at each strain of the series. DD-r²SCAN and r²SCAN each moved the atoms again, without strain. Each method has its own lattice and elastic constants, and its cutoff's middle is 510 eV in HSE06, 570 eV in DD-r²SCAN and 570 eV in r²SCAN. DD-r²SCAN is a dielectric-dependent global hybrid on r²SCAN, whose 23.6% of exact exchange is the inverse of r²SCAN's optical permittivity. G₀W₀ gives only the slope of the host's gap, on r²SCAN's orbitals and lattice and among 6×6×2 k-points, and warned that its gap or screening isn't converged. Each relaxed cell was searched for lower electronic states, with an open shell's net spin held. A strained one starts from the unstrained structure and magnetic order, so another form may come lower under strain. Dipoles come from the stress less the perfect supercell's, averaged over the defect's own symmetry. Charged formation energies have Kumagai and Oba's correction, with r²SCAN's static permittivity and its slope in the strain. Their dipoles take the band edge's own slope, in place of the program's estimated offset.", "known_error": "Against measurements, and as a share of their mean size, HSE06 missed the volumes of 12 dopants in Si, Ge, GaAs and diamond by 20% on average, the pressure shifts of 16 levels in Si, Ge, GaAs and InP by 19%, and the traceless dipoles of 6 defects in Si and diamond by 26%, with every clear sign right. Most of those levels' shifts are largely the band's own. No other host was checked, and so no oxide or nitride.", "definitions": "Strain and stress are positive in tension. The conventional cell's a lies along x and its b in the plane of x and y, and tensors are listed as xx, yy, zz, yz, xz and xy. The elastic dipole is minus the formation energy's slope in the strain, with the atoms' chemical potentials fixed. The relaxation volume is that energy's slope in the pressure, where 1 Å³ is 6.24 meV/GPa. It's the crystal's change of volume at a fixed number of sites. An atom's listed neighbours are only its nearest, and may leave out bonds that are over about a tenth longer. A charged defect's values depend on where its electrons go, and have the Fermi level tied to the valence band's top unless they name the conduction band. Where a strain splits either edge, dipoles and slopes take its mean, while the series takes the highest valence state and the lowest conduction one. Under biaxial strain the crystal is a film on the named plane with a free face, and under uniaxial stress a bar along the named direction with free sides, both by linear elasticity. Slopes are for the printed orientation under each equivalent plane or direction. The series takes at each sign the one that lowers the energy most, as if the defect could turn. Each charge is oriented and turned by itself, so the difference of two charges' printed slopes needn't be a level's. The values hold only for the printed form and its copies under the host's symmetry. Any form on an unlike site or along an unlike bond (basal instead of along c, or the reverse) wasn't strained, though it can lie close in energy and have slopes of the other sign.", "notes": ["By the search it can also take the charge +2, at which it wasn't strained.", "At a biaxial strain of -2% in HSE06, the charge +1 may have changed its form, as an atom moved 0.34 Å.", "At a biaxial strain of -1% in HSE06, the charge +1 may have changed its form, as an atom moved 0.32 Å and its energy is 16 meV lower than the stresses account for."], "host_crystal": {"space_group": "P6_3mc", "a_b_c_Å": {"HSE06": [3.105, 3.105, 4.968], "DD-r²SCAN": [3.094, 3.094, 4.951], "r²SCAN": [3.107, 3.107, 4.979]}, "volume_per_atom_Å3": {"HSE06": 10.37, "DD-r²SCAN": 10.26, "r²SCAN": 10.41}, "bulk_modulus_GPa": {"HSE06": 212, "DD-r²SCAN": 220, "r²SCAN": 210}, "elastic_constants_in_HSE06_GPa": {"C11": 406, "C12": 140, "C13": 110, "C33": 381, "C44": 123, "C66": 133}, "band_gap_eV": {"HSE06": 5.62, "DD-r²SCAN": 6.79, "r²SCAN": 4.91}, "gap_under_pressure_meV_per_GPa": {"HSE06": 43.7, "DD-r²SCAN": 43.8, "r²SCAN": 42.1, "G₀W₀": 47.5}, "dipole_to_add_per_unit_charge_for_the_conduction_band_in_HSE06_eV": [12.2, 12.2, 4.4, 0.0, 0.0, 0.0]}, "states": [{"charge": 1, "net_spin_μB": 0, "structure_in_HSE06": {"point_group_within_0.1_Å": "1", "in_words": "One Si has 4 N at 1.71 to 1.79 Å, and lies on a site of Al, which in the perfect crystal has 4 neighbours at a mean 1.89 Å. One B has 3 N at 1.55 Å, and lies 0.39 Å from a site of Al, which in the perfect crystal has 4 neighbours at a mean 1.89 Å.", "nearest_atoms_Å": ["B 1.71 0.11 0.09", "Si -1.71 -0.11 -0.09", "N 1.46 -0.04 1.60", "N 2.78 -0.81 -0.55", "N 1.46 1.50 -0.55", "N -0.33 -0.96 -0.64", "N -1.71 1.59 -0.63", "N -1.71 -0.07 1.70", "N -3.20 -0.92 -0.63"]}, "Bader_charges_and_volumes_in_HSE06": "Si +3.13 e and 3.4 Å³; B +2.22 e and 2.1 Å³; the perfect host's Al +2.48 e and 3.7 Å³; the perfect host's N -2.48 e and 17.0 Å³", "elastic_dipole_eV": {"HSE06": [-14.0, -19.4, -9.6, 1.8, 3.0, 3.4], "DD-r²SCAN": [-14.0, -19.8, -9.7, 1.9, 3.2, 3.6], "r²SCAN": [-13.4, -18.9, -9.0, 1.8, 3.1, 3.5]}, "relaxation_volume_Å3": {"HSE06": -10.6, "DD-r²SCAN": -10.3, "r²SCAN": -10.3}, "relaxation_volume_with_the_Fermi_level_at_the_conduction_band_Å3": {"HSE06": -3.6, "DD-r²SCAN": -3.3, "r²SCAN": -3.5}, "slopes_of_the_formation_energy": {"meV_per_%_of_biaxial_strain": {"(0 0 1)": {"HSE06": 279, "DD-r²SCAN": 283, "r²SCAN": 273}}, "meV_per_%_of_strain_under_uniaxial_stress": {"[1 0 0]": {"HSE06": 64, "DD-r²SCAN": 63, "r²SCAN": 62}, "[1 1 0]": {"HSE06": 78, "DD-r²SCAN": 79, "r²SCAN": 77}, "[0 1 0]": {"HSE06": 155, "DD-r²SCAN": 160, "r²SCAN": 154}}}}, {"charge": 0, "net_spin_μB": 1, "structure_in_HSE06": {"point_group_within_0.04_Å": "1", "in_words": "One Si has 4 N at 1.68 to 1.79 Å, and lies on a site of Al, which in the perfect crystal has 4 neighbours at a mean 1.89 Å. One B has 3 N at 1.59 Å, and lies 0.74 Å from a site of Al, which in the perfect crystal has 4 neighbours at a mean 1.89 Å. The largest moments, in μB, are 0.34 on B.", "nearest_atoms_Å": ["B 1.87 0.19 0.13", "Si -1.87 -0.19 -0.13", "N 1.35 -0.10 1.61", "N 2.69 -0.93 -0.63", "N 1.31 1.47 -0.63", "N -0.58 -1.10 -0.72", "N -1.86 1.51 -0.67", "N -1.85 -0.15 1.66", "N -3.38 -0.99 -0.66"]}, "Bader_charges_and_volumes_in_HSE06": "Si +3.14 e and 3.3 Å³; B +1.65 e and 4.2 Å³", "elastic_dipole_eV": {"HSE06": [-5.5, -13.8, -10.9, 2.3, 4.1, 4.7], "DD-r²SCAN": [-5.6, -14.1, -11.0, 2.4, 4.2, 4.8], "r²SCAN": [-5.2, -13.5, -10.5, 2.3, 4.1, 4.7]}, "relaxation_volume_Å3": {"HSE06": -7.7, "DD-r²SCAN": -7.5, "r²SCAN": -7.5}, "slopes_of_the_formation_energy": {"meV_per_%_of_biaxial_strain": {"(0 0 1)": {"HSE06": 131, "DD-r²SCAN": 135, "r²SCAN": 129}}, "meV_per_%_of_strain_under_uniaxial_stress": {"[1 0 0]": {"HSE06": -7, "DD-r²SCAN": -7, "r²SCAN": -7}, "[1 1 0]": {"HSE06": 21, "DD-r²SCAN": 22, "r²SCAN": 21}, "[0 1 0]": {"HSE06": 126, "DD-r²SCAN": 129, "r²SCAN": 124}}}}, {"charge": -1, "net_spin_μB": 0, "structure_in_HSE06": {"point_group_within_0.1_Å": "1", "in_words": "One Si has 4 N at 1.68 to 1.79 Å, and lies on a site of Al, which in the perfect crystal has 4 neighbours at a mean 1.89 Å. One B lies between the sites, with 3 N at 1.65 to 1.67 Å and 2 Al at 2.20 to 2.21 Å. A site of Al, which in the perfect crystal has 4 neighbours at a mean 1.89 Å, is empty, with 3 N at 1.73 to 1.75 Å and 1 N at 2.19 Å from its middle. The host's other largest moves are N by 0.33 Å.", "nearest_atoms_Å": ["B 1.55 0.30 0.19", "Si -2.34 -0.17 -0.11", "N 2.21 -0.96 -0.64", "N 0.79 1.51 -0.64", "N 0.88 -0.08 1.67", "N -1.07 -1.10 -0.70", "N -2.34 1.53 -0.64", "N -2.33 -0.13 1.69", "N -3.86 -0.97 -0.64", "Al 3.73 0.02 0.00", "Al 2.39 2.33 0.00"]}, "Bader_charges_and_volumes_in_HSE06": "Si +3.14 e and 3.3 Å³; B +0.79 e and 6.3 Å³", "elastic_dipole_eV": {"HSE06": [1.4, -7.9, -11.8, 2.6, 4.6, 5.4], "DD-r²SCAN": [1.5, -8.0, -11.8, 2.7, 4.8, 5.6], "r²SCAN": [1.6, -7.6, -11.4, 2.6, 4.6, 5.4]}, "relaxation_volume_Å3": {"HSE06": -4.9, "DD-r²SCAN": -4.7, "r²SCAN": -4.7}, "relaxation_volume_with_the_Fermi_level_at_the_conduction_band_Å3": {"HSE06": -11.9, "DD-r²SCAN": -11.7, "r²SCAN": -11.4}, "slopes_of_the_formation_energy": {"meV_per_%_of_biaxial_strain": {"(0 0 1)": {"HSE06": -3, "DD-r²SCAN": -1, "r²SCAN": -2}}, "meV_per_%_of_strain_under_uniaxial_stress": {"[1 0 0]": {"HSE06": -60, "DD-r²SCAN": -61, "r²SCAN": -60}, "[1 1 0]": {"HSE06": -32, "DD-r²SCAN": -32, "r²SCAN": -32}, "[0 1 0]": {"HSE06": 89, "DD-r²SCAN": 92, "r²SCAN": 89}}}}], "levels": [{"transition": "(+1/0)", "above_the_valence_band_eV": {"HSE06": 4.97, "DD-r²SCAN": 5.49, "r²SCAN": 4.32}, "growth_of_its_distance_from_the_valence_band_meV_per_GPa": {"HSE06": 18, "DD-r²SCAN": 18, "r²SCAN": 17}, "growth_of_its_distance_from_the_conduction_band_meV_per_GPa": {"HSE06": 25, "DD-r²SCAN": 26, "r²SCAN": 25}}, {"transition": "(0/-1)", "above_the_valence_band_eV": {"HSE06": 5.14, "DD-r²SCAN": 5.83, "r²SCAN": 4.62}, "growth_of_its_distance_from_the_valence_band_meV_per_GPa": {"HSE06": 17, "DD-r²SCAN": 17, "r²SCAN": 17}, "growth_of_its_distance_from_the_conduction_band_meV_per_GPa": {"HSE06": 26, "DD-r²SCAN": 26, "r²SCAN": 25}}], "agreement_of_the_methods": "Each of the defect's volumes and slopes has 3 methods. Of the 19 that aren't close to zero, they agree on every sign, and their range is a median 4% of the largest size. They agree on the order of the charges' volumes.", "series_in_HSE06": {"hydrostatic_pressure": {"volume_change_%": [-1.5, 0.0, 1.5], "pressure_GPa": [3.27, 0.0, -3.08], "band_gap_eV": [5.761, 5.623, 5.485], "charge_+1": {"change_in_formation_energy_meV": [-218, 0, 203], "the_same_at_the_conduction_band_meV": [-80, 0, 65], "mean_distance_from_Si_to_its_4_nearest_N_Å": [1.764, 1.768, 1.773], "mean_distance_from_B_to_its_3_nearest_N_Å": [1.556, 1.547, 1.548]}, "charge_0": {"change_in_formation_energy_meV": [-156, 0, 148], "mean_distance_from_Si_to_its_4_nearest_N_Å": [1.757, 1.764, 1.77], "mean_distance_from_B_to_its_3_nearest_N_Å": [1.581, 1.588, 1.596]}, "charge_-1": {"change_in_formation_energy_meV": [-103, 0, 93], "mean_distance_from_Si_to_its_4_nearest_N_Å": [1.757, 1.763, 1.77], "mean_distance_from_B_to_its_3_nearest_N_Å": [1.648, 1.657, 1.667]}, "(+1/0)_above_the_valence_band_eV": [5.031, 4.968, 4.914], "(0/-1)_above_the_valence_band_eV": [5.195, 5.142, 5.087]}, "biaxial_strain_on_(0 0 1)": {"strain_%": [-2.0, -1.0, 0.0, 1.0, 2.0], "stress_GPa": [-10.51, -5.05, 0.0, 4.65, 8.92], "volume_change_per_unit_strain": 1.42, "band_gap_eV": [6.014, 5.84, 5.623, 5.405, 5.189], "rise_of_the_valence_top_beyond_its_mean_slope_meV": [28, -2, 0, -4, -15], "charge_+1": {"change_in_formation_energy_meV": [-716, -350, 0, 259, 486], "the_same_at_the_conduction_band_meV": [-324, -132, 0, 41, 52], "mean_distance_from_Si_to_its_4_nearest_N_Å": [1.767, 1.774, 1.768, 1.772, 1.777], "mean_distance_from_B_to_its_3_nearest_N_Å": [1.622, 1.622, 1.547, 1.543, 1.542]}, "charge_0": {"change_in_formation_energy_meV": [-295, -139, 0, 122, 229], "mean_distance_from_Si_to_its_4_nearest_N_Å": [1.752, 1.758, 1.764, 1.769, 1.775], "mean_distance_from_B_to_its_3_nearest_N_Å": [1.577, 1.583, 1.588, 1.594, 1.599]}, "charge_-1": {"change_in_formation_energy_meV": [-65, -5, 0, -9, -30], "mean_distance_from_Si_to_its_4_nearest_N_Å": [1.752, 1.758, 1.763, 1.769, 1.775], "mean_distance_from_B_to_its_3_nearest_N_Å": [1.642, 1.65, 1.657, 1.665, 1.673]}, "(+1/0)_above_the_valence_band_eV": [5.389, 5.179, 4.968, 4.832, 4.712], "(0/-1)_above_the_valence_band_eV": [5.372, 5.275, 5.142, 5.011, 4.882], "notes": ["At -2%, the two levels of the charge 0 are in reverse order, so it isn't stable at any Fermi level there."]}, "uniaxial_stress_along_[1 0 0]_unless_another_is_named": {"strain_%": [-1.0, 0.0, 1.0], "stress_GPa": [-3.53, 0.0, 3.35], "volume_change_per_unit_strain": 0.51, "band_gap_eV": [5.698, 5.623, 5.544], "charge_+1": {"direction": ["[0 1 0]", null, "[1 0 0]"], "change_in_formation_energy_meV": [-155, 0, 57], "the_same_at_the_conduction_band_meV": [-80, 0, -22], "mean_distance_from_Si_to_its_4_nearest_N_Å": [1.765, 1.768, 1.768], "mean_distance_from_B_to_its_3_nearest_N_Å": [1.543, 1.547, 1.541]}, "charge_0": {"direction": ["[0 1 0]", null, "[1 0 0]"], "change_in_formation_energy_meV": [-127, 0, -10], "mean_distance_from_Si_to_its_4_nearest_N_Å": [1.761, 1.764, 1.765], "mean_distance_from_B_to_its_3_nearest_N_Å": [1.584, 1.588, 1.589]}, "charge_-1": {"direction": ["[0 1 0]", null, "[1 0 0]"], "change_in_formation_energy_meV": [-92, 0, -62], "mean_distance_from_Si_to_its_4_nearest_N_Å": [1.761, 1.763, 1.764], "mean_distance_from_B_to_its_3_nearest_N_Å": [1.652, 1.657, 1.659]}, "(+1/0)_above_the_valence_band_eV": [4.997, 4.968, 4.901], "(0/-1)_above_the_valence_band_eV": [5.177, 5.142, 5.09]}}, "run_times": ["HSE06 relaxation and search for lower states of the perfect supercell, in the DFT code (300 atoms): 30 s on one H100.", "HSE06 relaxation and search for lower states, in the DFT code, 4 runs (300 atoms): 1,049 to 1,684 s each on 16 vCPUs (AMD EPYC, AMD EPYC 9755, Intel Xeon, Intel Xeon 6975P-C).", "HSE06 relaxations and searches for lower states under strain of the perfect supercell, in the DFT code, 4 runs (300 atoms): 50 to 97 s each on one H200.", "HSE06 relaxations and searches for lower states under strain, in the DFT code, 3 runs (300 atoms): 5,152 to 12,655 s each on 16 vCPUs (AMD EPYC, Intel Xeon).", "DD-r²SCAN relaxation and search for lower states of the perfect supercell, in the DFT code (300 atoms): 43 s on one H200.", "DD-r²SCAN relaxation and search for lower states, in the DFT code, 3 runs (300 atoms): 902 to 1,405 s each on 16 vCPUs (AMD EPYC, AMD EPYC 9R45, Intel Xeon).", "r²SCAN relaxation and search for lower states of the perfect supercell, in the DFT code (300 atoms): 66 s on 16 vCPUs (AMD EPYC).", "r²SCAN relaxation and search for lower states, in the DFT code, 3 runs (300 atoms): 78 to 238 s each on 16 vCPUs (AMD EPYC, Intel Xeon)."]}